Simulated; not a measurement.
{"property": "ideal shear strength", "host": "Nb", "host_structure": "bcc", "load": "shear on (1 1 2) along [1 1 -1]", "series": ["Ideal strengths of bcc Nb", "The ideal strength of bcc crystals in shear on (1 1 2) along [1 1 -1]"], "definition": "The crystal's (1 1 2) planes, whose normal is z, are sheared evenly towards [1 1 -1], which is x, with its atoms and the other five stresses relaxed. The ideal strength is the first peak of the true stress against the engineering strain, along a path that keeps the cell's periodicity and the symmetry that the load leaves. It is an upper bound for a crystal with no defects, and real ones usually fail far below it.", "method": "r²SCAN, PBEsol and RPBE each relaxed the crystal and followed its own path, in VASP 6.6.1 (a patched build), in a cell of 1 atom with 16,384 k-points and Methfessel–Paxton smearing of 0.16 eV. All values are from plane waves to 600 eV and the PAW dataset Nb_sv_GW. Stresses were corrected for the basis's Pulay stress. An optimiser of ours relaxed whatever the load's symmetry leaves free, until what was left should change the stress by about 1% or 0.02 GPa, though a point, even the peak, can be some 6% high where the crystal is about to give way. The highest point was then nudged, within that symmetry, and relaxed again more tightly. A fall of under 2% or 0.12 GPa isn't counted as a peak. The peak is the highest calculated point, so its strain can be off by half a step, and its stress can be about 2% low. The runs had no spin, and at the highest stress a start from parallel moments found no lower state. r²SCAN's path was tested near its highest stress, and further back if it was unstable there. The test took the phonons by finite displacements (Phonopy), at the 32 wavevectors of a supercell of 32 atoms with 168 k-points, and long waves in every direction from the elastic constants under that stress. It misses instabilities at other wavevectors, and any that has healed by that strain. Wavevectors are in the conventional cell's reciprocal vectors. There is no spin–orbit coupling, zero-point motion or temperature.", "known_errors": "On the cases calculated so far, the main method missed its check against published measurements, most of them taken from abstracts or at second hand: a crystal's lowest limit in shear differed from the stress at an indenter's first pop-in by 38% (1.9 GPa) at the median of 22 crystals, and was the higher in 12, and the order was right in 83% of the pairs whose measurements differ by over 30%. In a sample of cases, a finer k-mesh with less smearing moved most peaks by under 1%, but several metals' by up to 7%. Where a curve pauses, the mesh can also decide whether that pause counts as the first peak, and so change the value severalfold. Single points in a second code, our DFT code, on the same structures gave most peak stresses within 2%, and all over 1 GPa within 6%. A metal's first slope is less certain than its peak. ", "doubts": ["Some of these results are doubtful; see the notes after them."], "peak_stress_GPa": {"r2SCAN": 14.0, "PBEsol": 15.1, "RPBE": 13.2}, "agreement": "The methods span 1.9 GPa, or 13% of their mean size.", "strain_at_the_peak_percent": {"r2SCAN": 42.0, "PBEsol": 42.0, "RPBE": 42.0}, "how_the_path_ends": {"r2SCAN, PBEsol and RPBE": "The stress passes through a smooth peak."}, "earlier_instability": "In r²SCAN the path becomes unstable at about 30.2% strain and 12.1 GPa, which is 86% of its highest stress, by a long elastic wave that runs along about (-0.8, 0, 0.6) in x, y and z and moves the atoms along (0, 1, 0). Beyond that the crystal would leave this path. It may fail there, or turn into a less symmetric form that carries more, which wasn't followed.", "peak_stress_over_modulus_under_this_load_r2SCAN": 0.578, "unstrained_crystal": {"space_group": "Im-3m (229)", "conventional_cell_to_which_the_indices_refer": {"r2SCAN": {"a_ang": 3.303}, "PBEsol": {"a_ang": 3.272}, "RPBE": {"a_ang": 3.329}}, "modulus_under_this_load_from_the_elastic_constants_r2SCAN_GPa": 24.2, "the_same_from_a_parabola_through_the_path's_first_three_points_r2SCAN_GPa": 25.7, "structure_r2SCAN": {"cell_ang": [[-0.954, 2.336, 1.349], [-0.954, -2.336, 1.349], [2.861, 0.0, 0.0]], "atoms_ang": ["Nb 0.000 0.000 0.000"]}}, "path_r2SCAN": {"columns": ["strain_percent", "stress_GPa", "energy_meV_per_atom", "volume_change_percent", "strain_along_z_percent", "the_Nb–Nb_bond_that_stretches_most_ang"], "rows": ["0.0 | 0.0 | 0.0 | 0.0 | 0.0 | 2.861", "1.4 | 0.39 | 0.3 | 0.0 | 0.6 | 2.888", "3.5 | 1.11 | 2.0 | 0.0 | 1.3 | 2.926", "4.4 | 1.09 | 3.0 | 0.0 | 1.7 | 2.95", "5.2 | 1.41 | 4.2 | 0.1 | 2.0 | 2.965", "6.1 | 1.7 | 5.7 | 0.1 | 2.2 | 2.98", "7.0 | 1.72 | 7.7 | 0.1 | 2.9 | 3.001", "7.9 | 2.15 | 9.4 | 0.1 | 3.1 | 3.008", "8.3 | 2.31 | 10.5 | 0.1 | 3.2 | 3.015", "8.8 | 2.34 | 11.5 | 0.1 | 3.6 | 3.03", "10.5 | 3.1 | 16.5 | 0.2 | 4.0 | 3.059", "14.0 | 4.96 | 31.8 | 0.4 | 4.5 | 3.112", "17.5 | 6.74 | 54.3 | 0.7 | 5.0 | 3.163", "21.0 | 8.4 | 83.4 | 1.1 | 5.5 | 3.215", "24.5 | 9.93 | 118.8 | 1.5 | 5.9 | 3.269", "28.0 | 11.4 | 160.1 | 1.9 | 6.3 | 3.325", "31.5 | 12.5 | 206.6 | 2.4 | 6.7 | 3.381", "35.0 | 13.4 | 257.3 | 2.9 | 7.2 | 3.439", "38.5 | 13.9 | 310.8 | 3.5 | 7.6 | 3.501", "42.0 | 14.0 | 366.5 | 4.0 | 7.9 | 3.558", "43.8 | 13.8 | 393.8 | 4.3 | 8.0 | 3.588", "45.5 | 12.3 | 414.6 | 4.7 | 2.5 | 3.492"]}, "tests_of_stability_r2SCAN": {"columns": ["strain_percent", "lowest_phonon", "stiffness_of_the_softest_long_wave_GPa"], "rows": ["17.5 | 2.25 THz at q = (0.25, 0.25, -0.25) | 14.6", "28.0 | 1.82 THz at q = (0.25, 0.25, -0.25) | 5.4", "31.5 | 0.99 THz at q = (0.5, 0.5, 0) | -3.1", "38.5 | 1.58i THz at q = (0.5, 0.5, 0) | -27.9"]}, "path_PBEsol_strain_percent_and_stress_GPa": "0.0 0.0; 1.4 0.53; 3.5 1.28; 7.0 2.12; 10.5 3.76; 14.0 5.64; 17.5 7.49; 21.0 9.2; 24.5 10.8; 28.0 12.2; 31.5 13.4; 35.0 14.3; 38.5 14.9; 42.0 15.1; 45.5 14.6", "path_RPBE_strain_percent_and_stress_GPa": "0.0 0.0; 1.4 0.47; 3.5 1.22; 7.0 2.03; 10.5 3.38; 14.0 5.03; 17.5 6.65; 21.0 8.18; 24.5 9.59; 28.0 10.9; 31.5 11.9; 35.0 12.7; 38.5 13.2; 42.0 13.2; 42.9 13.2; 43.8 11.8; 45.5 11.1", "at_the_highest_stress_r2SCAN": {"space_group": "C2/m (12)", "stresses_xx_yy_zz_yz_xz_xy_GPa_tension_positive": [-0.01, 0.0, -0.02, 0.0, 14.0, 0.0], "bonds_in_the_cell_with_their_lengths_unstrained_and_here_ang": ["1 Nb–Nb: 2.86 to 3.56", "2 Nb–Nb: 3.30 to 3.66", "2 Nb–Nb: 2.86 to 2.79", "1 Nb–Nb: 2.86 to 2.74", "1 Nb–Nb: 3.30 to 2.99"], "structure": {"cell_ang": [[-0.347, 2.351, 1.455], [-0.347, -2.351, 1.455], [2.741, 0.0, 0.0]], "atoms_ang": ["Nb 0.000 0.000 0.000"]}}, "notes_on_the_results": {"doubts": ["In r²SCAN the structure changes abruptly, or the stress dips, just past 3.5% strain and 1.11 GPa, so its highest stress may be another form's."]}, "run_times": ["r²SCAN relaxation of the crystal, in VASP (1 atoms): 208 s on 16 vCPUs (AMD EPYC).", "r²SCAN relaxations along the path, in VASP, 7 runs (1 atoms): 942 to 2,012 s each on 16 vCPUs (AMD EPYC, Intel Xeon).", "r²SCAN single point at the peak, and a trial of moments, in VASP (1 atoms): 733 s on 16 vCPUs (AMD EPYC).", "r²SCAN phonons and stiffness of the unstrained crystal, in VASP (32 atoms): 2,210 s on 32 vCPUs (AMD EPYC).", "r²SCAN phonons and stiffness of the strained crystal, in VASP, 4 runs (32 atoms): 8,081 to 18,109 s each on 32 vCPUs (AMD EPYC).", "PBEsol relaxation of the crystal, in VASP (1 atoms): 25 s on 16 vCPUs (AMD EPYC).", "PBEsol relaxations along the path, in VASP, 2 runs (1 atoms): 989 to 1,214 s each on 16 vCPUs (AMD EPYC).", "RPBE relaxation of the crystal, in VASP (1 atoms): 26 s on 16 vCPUs (AMD EPYC).", "RPBE relaxations along the path, in VASP, 2 runs (1 atoms): 1,335 to 1,352 s each on 16 vCPUs (AMD EPYC)."]}